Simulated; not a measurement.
{"formula": "W3NiP4", "space_group": "Pm", "property": "orbital make-up of the electronic states", "method": {"name": "r²SCAN, with Löwdin's projections of the states", "program": "our DFT code", "known_error": "In our tests on 61 crystals, our DFT code and VASP agreed within 0.05 eV on a centre and 1 point on a share nine times in ten, but another choice of orbitals often changes a share by 10 to 60% of itself, and typically moves a centre by 0.1 eV, or by 0.3 for an early metal's d and 0.7 for a metal's p."}, "notes": ["Our DFT code projects the states on free atoms' orbitals, made orthogonal by Löwdin's method, and our own script averages over energy, so counts and shares are approximate.", "A shell's centre is the mean energy of the middle 80% of its filled states, over all its element's atoms, and its marks are the means around their 10% and 90% points. Its count includes its share of the bonds, so a formally empty shell has one too.", "Energies are from the Fermi level, and states are counted down to −12 eV, or −17 for W 5d and P 3p. A shell may have gaps between its marks, so its centre is a mean and needn't be a level. Weight in a distant band can pull a mark far out, and the centre too.", "Densities of states are of both spins, and are converged to about 5%, except beside narrow peaks and in dips. Those at the Fermi level are averaged over about 0.1 eV, so beside a steep edge they take in its tail.", "The rest of the states lies in shells that aren't named, such as most elements' outer s, or in no orbital, as between the atoms. Most metals' empty p shells aren't projected on, so their neighbours' counts and shares take in part of that weight.", "These states are calculated without spin–orbit coupling, which would split W 5d."], "values": {"filled_shells": {"W 5d": {"electrons_per_atom": 5.2, "centre_eV": -3.46, "lower_mark_eV": -8.3, "upper_mark_eV": -0.6}, "Ni 3d": {"electrons_per_atom": 8.8, "centre_eV": -2.44, "lower_mark_eV": -4.4, "upper_mark_eV": -0.8}, "P 3p": {"electrons_per_atom": 3.5, "centre_eV": -4.94, "lower_mark_eV": -7.8, "upper_mark_eV": -2.1}}, "states_at_the_fermi_level_per_eV_per_atom": 0.59, "mean_states_per_eV_per_atom_in_ranges_from_the_fermi_level": {"−1.5 to 0 eV": 0.56, "−0.3 to 0 eV": 0.56, "0 to 0.3 eV": 0.56, "0 to 1.5 eV": 0.42}, "shares_at_the_fermi_level_percent": {"W 5d": 65, "Ni 3d": 14, "P 3p": 13, "the rest": 8}, "states_at_the_fermi_level_per_eV_per_atom_of_its_element": {"W 5d": 1.02, "Ni 3d": 0.66, "P 3p": 0.15}}, "structure": {"cell": {"a": 5.66, "b": 3.24, "c": 6.141, "beta": 90.09}, "sites": [["W", "1a", 0, 0, 0], ["W", "1a", 0.4924, 0, 0.8955], ["W", "1b", 0.0172, 0.5, 0.3818], ["Ni", "1b", 0.5181, 0.5, 0.494], ["P", "1a", 0.3227, 0, 0.2751], ["P", "1a", 0.7979, 0, 0.6227], ["P", "1b", 0.1955, 0.5, 0.7509], ["P", "1b", 0.6959, 0.5, 0.1248]], "relaxed_in": "r²SCAN", "starting_structure": "a guess, made by putting other elements into another crystal's structure, and relaxing or resizing it with learned potentials"}, "ground_state": {"method": "r²SCAN", "program": "our DFT code", "energy_above_hull_meV_per_atom": 103, "magnetic_order": "none"}, "notes_on_the_results": {"notes": ["Within 1.5 eV of the Fermi level the density of states, per eV and atom and averaged over about 0.1 eV, is highest (0.72) at −0.70 eV. Within 1.5 eV of the Fermi level it is lowest (0.29) at +0.70 eV."]}, "run_times": {"this_property": ["Our DFT code, r²SCAN single point with density of states (8 atoms, 462 k-points, 2,640-point k-mesh for the density of states): 55 s on 16 vCPUs (AMD EPYC)."]}}